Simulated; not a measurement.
{"formula": "Fr3K(SeO3)2", "space_group": "P-3m1", "property": "orbital make-up of the electronic states", "method": {"name": "r²SCAN, with Löwdin's projections of the states", "program": "our DFT code", "known_error": "In our tests on 61 crystals, our DFT code and VASP agreed within 0.05 eV on a centre and 1 point on a share nine times in ten, but another choice of orbitals often changes a share by 10 to 60% of itself, and typically moves a centre by 0.1 eV, or by 0.3 for an early metal's d and 0.7 for a metal's p."}, "notes": ["Our DFT code projects the states on free atoms' orbitals, made orthogonal by Löwdin's method, and our own script averages over energy, so counts and shares are approximate.", "A shell's centre is the mean energy of the middle 80% of its filled states, over all its element's atoms, and its marks are the means around their 10% and 90% points. Its count includes its share of the bonds, so a formally empty shell has one too.", "What a shell has below the lowest energy that is counted, as in the 2s bands of N, O and F, is left out, so its count can be short.", "Energies are from the valence-band top, and states are counted down to −12 eV, or −17 for K 3p. A shell may have gaps between its marks, so its centre is a mean and needn't be a level. Weight in a distant band can pull a mark far out, and the centre too.", "The shares of the highest filled and the lowest empty state are means over any states that are degenerate with them. Those within 0.3 eV can differ, since a flatter band nearby can outweigh that state.", "These states are calculated without spin–orbit coupling, which would split Se 4p.", "The remaining notes are on the crystal's structure and ground state.", "Nearly all the compounds of Fr from which the hull is built are copies of like elements' compounds, so a missing competing phase is likelier than usual.", "The gap in r²SCAN is typically 20 to 30% too narrow, by our tests."], "caution": "Some of these results are doubtful; see the notes after them.", "values": {"filled_shells": {"K 3p": {"electrons_per_atom": 6.0, "centre_eV": -12.11, "lower_mark_eV": -12.2, "upper_mark_eV": -12.0}, "Se 4p": {"electrons_per_atom": 2.2, "centre_eV": -4.38, "lower_mark_eV": -6.3, "upper_mark_eV": -1.5}, "O 2p": {"electrons_per_atom": 5.0, "centre_eV": -1.93, "lower_mark_eV": -5.2, "upper_mark_eV": -0.4}}, "shares_within_0.3_eV_of_the_valence_band_top_percent": {"O 2p": 72, "Se 4p": 11, "the rest": 17}, "shares_within_0.3_eV_of_the_conduction_band_bottom_percent": {"Se 4p": 25, "O 2p": 17, "the rest": 58}, "shares_of_the_highest_filled_state_percent": {"O 2p": 72, "Se 4p": 12, "the rest": 16}, "shares_of_the_lowest_empty_state_percent": {"Se 4p": 26, "O 2p": 17, "the rest": 57}}, "structure": {"cell": {"a": 6.51, "c": 7.985}, "sites": [["Fr", "1a", 0, 0, 0], ["Fr", "2d", "1/3", "2/3", 0.3396], ["K", "1b", 0, 0, 0.5], ["Se", "2d", "1/3", "2/3", 0.7981], ["O", "6i", 0.1964, 0.8036, 0.7095]], "relaxed_in": "r²SCAN", "starting_structure": "a guess, made by putting other elements into another crystal's structure, with its cell estimated from like compounds, by learned potentials and a fit to DFT's volumes"}, "ground_state": {"method": "r²SCAN", "program": "our DFT code", "energy_above_hull_meV_per_atom": 0, "magnetic_order": "none"}, "notes_on_the_results": {"notes": ["The highest energy at which K 3p holds most of the states is −12.06 eV, and the next band begins 1.95 eV above that.", "The rest of the states lies in shells that aren't named, such as most elements' outer s, or in no orbital, as between the atoms. At the conduction-band bottom it is so large that the named shells are a poor description. Most metals' empty p shells aren't projected on, so their neighbours' counts and shares take in part of that weight."]}, "run_times": {"this_property": ["Our DFT code, r²SCAN single point with density of states (12 atoms, 100 k-points, 700-point k-mesh for the density of states): 17 s on 16 vCPUs (AMD EPYC)."]}}